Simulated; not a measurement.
{"series": "Ordered monolayers: R–PO(OH)₂ → RPO₃H* + H*; bare rutile SnO₂(110); 2.33 molecules per nm²", "what_changes": "the tail", "about": "These values are gathered from the members' own records, and the series may have further members that aren't given here. A pair of members is compared in the methods that have both. The methods disagree on it if two put it in opposite orders, each by more than any stated margin, and it's otherwise too close to tell if one is within that margin. Signs are counted likewise. A percentage is null where the mean size is within the margin. Agreement between methods doesn't show that they're right.", "quantities": [{"quantity": "the energy of the equation, per molecule, in eV", "methods_and_checks": ["Plane-wave PAW DFT in VASP 6.6.1, at 0 K with no vibrations. rev-vdW-DF2 relaxed the structures, and r²SCAN+rVV10, optB88-vdW and BEEF-vdW are single points on those. These calculations missed our marks against measured monolayers, as their changes of work function are off by 69 to 87%, mostly too negative, and their energies are unchecked. A second, harder search of 55 random layers found a packing over 0.1 eV lower for 3 of them, by up to 0.3 eV (16%). It moved their changes of work function, which depend strongly on the packing, by about 0.14 eV (12%) on average, and by up to 1.6 eV."], "members": [{"member": "R = ethyl", "note": "Protons moved as it relaxed. In each cell the molecules have given 2 to the face, where by the equation they give 1. The values are of the relaxed structure.", "rev-vdW-DF2": -3.84, "r²SCAN+rVV10": -4.42, "optB88-vdW": -4.01, "BEEF-vdW": -3.18}, {"member": "R = butyl", "note": "Protons moved as it relaxed. In each cell the molecules have given 2 to the face, where by the equation they give 1. The values are of the relaxed structure.", "rev-vdW-DF2": -3.97, "r²SCAN+rVV10": -4.53, "optB88-vdW": -4.23, "BEEF-vdW": -3.3}, {"member": "R = 1H,1H,2H,2H-perfluorohexyl", "note": "Protons moved as it relaxed. In each cell the molecules have given 2 to the face, where by the equation they give 1. The values are of the relaxed structure.", "rev-vdW-DF2": -4.16, "r²SCAN+rVV10": -4.81, "optB88-vdW": -4.53, "BEEF-vdW": -3.58}, {"member": "R = pentafluorophenyl", "note": "Protons moved as it relaxed. In each cell the molecules have given 2 to the face, where by the equation they give 1. The values are of the relaxed structure.", "rev-vdW-DF2": -3.97, "r²SCAN+rVV10": -4.57, "optB88-vdW": -4.23, "BEEF-vdW": -3.42}, {"member": "R = phenyl", "note": "Protons moved as it relaxed. In each cell the molecules have given 2 to the face, where by the equation they give 1. The values are of the relaxed structure.", "rev-vdW-DF2": -3.9, "r²SCAN+rVV10": -4.49, "optB88-vdW": -4.1, "BEEF-vdW": -3.26}, {"member": "R = benzyl", "note": "Protons moved as it relaxed. In each cell the molecules have given 2 to the face, where by the equation they give 1. The values are of the relaxed structure.", "rev-vdW-DF2": -3.99, "r²SCAN+rVV10": -4.56, "optB88-vdW": -4.24, "BEEF-vdW": -3.4}, {"member": "R = octyl", "note": "Protons moved as it relaxed. In each cell the molecules have given 2 to the face, where by the equation they give 1. The values are of the relaxed structure.", "rev-vdW-DF2": -4.21, "r²SCAN+rVV10": -4.8, "optB88-vdW": -4.58, "BEEF-vdW": -3.57}, {"member": "R = 1H,1H,2H,2H-perfluorodecyl", "note": "Protons moved as it relaxed. In each cell the molecules have given 2 to the face, where by the equation they give 1. The values are of the relaxed structure.", "rev-vdW-DF2": -4.36, "r²SCAN+rVV10": -5.05, "optB88-vdW": -4.94, "BEEF-vdW": -3.95}, {"member": "R = 11-aminoundecyl", "note": "Protons moved as it relaxed. In each cell the molecules have given 2 to the face, where by the equation they give 1. The values are of the relaxed structure. The layer closes the slab's gap, so electrons pass between the molecules and the slab. These functionals' gaps are too small, so the change of work function may be far off: for a thiol on SnO₂ that transfer made about 1 eV (40%) of it.", "rev-vdW-DF2": -4.53, "r²SCAN+rVV10": -5.11, "optB88-vdW": -5.02, "BEEF-vdW": -3.84}, {"member": "R = 11-hydroxyundecyl", "note": "Protons moved as it relaxed. In each cell the molecules have given 2 to the face, where by the equation they give 1. The values are of the relaxed structure.", "rev-vdW-DF2": -4.56, "r²SCAN+rVV10": -5.15, "optB88-vdW": -5.04, "BEEF-vdW": -3.85}, {"member": "R = undec-10-enyl", "note": "Protons moved as it relaxed. In each cell the molecules have given 2 to the face, where by the equation they give 1. The values are of the relaxed structure.", "rev-vdW-DF2": -4.42, "r²SCAN+rVV10": -5.0, "optB88-vdW": -4.87, "BEEF-vdW": -3.74}, {"member": "R = undecyl", "note": "Protons moved as it relaxed. In each cell the molecules have given 2 to the face, where by the equation they give 1. The values are of the relaxed structure.", "rev-vdW-DF2": -4.45, "r²SCAN+rVV10": -5.03, "optB88-vdW": -4.91, "BEEF-vdW": -3.76}, {"member": "R = 12,12,12-trifluorododecyl", "note": "Protons moved as it relaxed. In each cell the molecules have given 2 to the face, where by the equation they give 1. The values are of the relaxed structure.", "rev-vdW-DF2": -4.6, "r²SCAN+rVV10": -5.19, "optB88-vdW": -5.13, "BEEF-vdW": -3.94}, {"member": "R = biphenyl-4-yl", "note": "Protons moved as it relaxed. In each cell the molecules have given 2 to the face, where by the equation they give 1. The values are of the relaxed structure. The layer closes the slab's gap, so electrons pass between the molecules and the slab. These functionals' gaps are too small, so the change of work function may be far off: for a thiol on SnO₂ that transfer made about 1 eV (40%) of it.", "rev-vdW-DF2": -4.18, "r²SCAN+rVV10": -4.78, "optB88-vdW": -4.55, "BEEF-vdW": -3.6}, {"member": "R = dodecyl", "note": "Protons moved as it relaxed. In each cell the molecules have given 2 to the face, where by the equation they give 1. The values are of the relaxed structure.", "rev-vdW-DF2": -4.55, "r²SCAN+rVV10": -5.13, "optB88-vdW": -5.05, "BEEF-vdW": -3.84}, {"member": "R = octadecyl", "note": "Protons moved as it relaxed. In each cell the molecules have given 2 to the face, where by the equation they give 1. The values are of the relaxed structure.", "rev-vdW-DF2": -5.06, "r²SCAN+rVV10": -5.65, "optB88-vdW": -5.78, "BEEF-vdW": -4.23}], "agreement": {"margin": 0.1, "all methods": {"on_each_member's_sign": {"agree": 16, "disagree": 0}, "on_each_pair's_order": {"agree": 92, "disagree": 2, "too_close_to_tell": 26}}, "r²SCAN+rVV10 against rev-vdW-DF2": {"on_each_member's_sign": {"agree": 16, "disagree": 0}, "on_each_pair's_order": {"agree": 96, "disagree": 0, "too_close_to_tell": 24}, "mean_difference": -0.595, "mean_absolute_difference_as_percent_of_the_mean_size": 13.8, "mean_absolute_difference_in_changes_between_members_as_percent_of_their_mean_size": 7.8}, "optB88-vdW against rev-vdW-DF2": {"on_each_member's_sign": {"agree": 16, "disagree": 0}, "on_each_pair's_order": {"agree": 97, "disagree": 0, "too_close_to_tell": 23}, "mean_difference": -0.404, "mean_absolute_difference_as_percent_of_the_mean_size": 9.4, "mean_absolute_difference_in_changes_between_members_as_percent_of_their_mean_size": 46.3}, "BEEF-vdW against rev-vdW-DF2": {"on_each_member's_sign": {"agree": 16, "disagree": 0}, "on_each_pair's_order": {"agree": 92, "disagree": 2, "too_close_to_tell": 26}, "mean_difference": 0.643, "mean_absolute_difference_as_percent_of_the_mean_size": 15.0, "mean_absolute_difference_in_changes_between_members_as_percent_of_their_mean_size": 26.1}}}, {"quantity": "the change of work function, in eV"}]}